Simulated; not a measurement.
{"material": "I4/mmm MoSi₂(001) on P2₁/c HfO₂(10-1)", "family": "metals on semiconductors and insulators", "design": {"substrate": "HfO2", "film": "MoSi2", "fit": 1}, "method": "One abrupt interface between two stoichiometric slabs in vacuum, at 0 K, with the film strained to the substrate. Indices are on the axes of each space group's standard setting. Each crystal was relaxed beforehand in r²SCAN+rVV10 in VASP. The learned potential PET-MAD ranked its faces and endings, and with D3 chose the arrangement, and but for magnetic metals and some other magnets set the film's thinning and inner displacements and each slab's far face, which DFT holds as they are. r²SCAN+rVV10 in our DFT code (PAW, 480 eV, dipole correction) relaxed up to 6 Å on each side of the interface, and the same atoms of each slab alone, for up to three pairs of endings. The values are those of the pair with the highest work of separation less the cost of its two cuts, which is the potential's less what the bare slabs gain in DFT. Band edges are those of the unstrained bulk crystals in HSE06, plus any spin–orbit shift from r²SCAN in VASP, lined up by the atoms' potentials in each slab's middle, and followed to the interface along any field there.", "check_against_measurements": {"summary": "The barriers were compared with published measurements on 249 pairs, whatever face was measured and with a pair's two barriers related by its measured gap, and were 0.45 eV off for electrons and 0.53 for holes (root mean square), with the largest misses on wide gaps. Their differences between two substrates under one metal beat predicting none, though for electrons only narrowly without the gaps of over 5 eV, but those between two metals on one substrate didn't: they were 0.44 eV off against 0.38, though 70% of those measured at 0.2 eV or more had the right sign. The works were compared with those of 62 pairs, mostly from liquid drops on ceramics or glass and then raised by 28% (the median by which the solid metals' calculated surface energies exceed their liquids' measured surface tensions), and were 0.76 J/m² too high on average, most of all on nitrides, SiC and diamond, and their differences were worse than predicting none (1.04 against 0.54 J/m²). The dipole is unchecked. Where two metals' barriers were calculated to differ by 0.65 eV or more, the measured difference was typically a third of that, so a ranking of metals is the calculation's, and may not hold in real contacts. The 25 electron barriers that were calculated at 0.6 eV or less, with 1.5 eV or more for holes, were 0.5 eV too low on average. About a fifth of the library was added after this comparison: most of its magnets, ordered alloys and semimetals, every crystal of over 24 atoms, and those with Pr, Nd or a noble gas. Eleven electron barriers with those metals, seven of them Cr's, were then 0.77 eV off, or 0.43 without Cr on BN, which was 2.2 eV too low. Three more were stopped unfinished.", "properties": {"electron barrier": {"bar": "missed, with an error in a change of substrate of 0.63 eV, against a bar of 0.40 and 1.31 for predicting no change", "least_change_taken_as_resolved": "0.65 eV"}, "hole barrier": {"bar": "missed, with an error in a change of substrate of 0.80 eV, against a bar of 0.40 and 1.71 for predicting no change", "least_change_taken_as_resolved": "0.8 eV"}}, "failed": {"a barrier's change between two metals on one substrate": "an error of 0.44 eV, against a bar of 0.40 and 0.38 for predicting no change", "work of separation": "an error in a change of 1.04 J/m², against a bar of 0.45 and 0.54 for predicting no change"}}, "known_limit": "Against measurements of liquid metals on crystals with a gap, this method's works of separation did worse than predicting no change. They are those of ideal, clean faces, and can be many times the measured ones, above all on diamond, SiC and nitrides.", "warnings": ["Nothing tests how far the two crystals would react in time, or whether this interface could be grown. Other faces, endings or oxygen contents can give very different values."], "caution": "Some of these results are doubtful; see the notes after them.", "substrate": {"formula": "HfO2", "space_group": "P2_1/c", "lattice_lengths_A": [5.093, 5.17, 5.267], "face": "(10-1)", "cells_in_the_ending": 1, "outer_planes_before_relaxing": "O, HfO at 0.7 Å, HfO at 1.1 Å, O₂ at 1.9 Å (the cut goes through a plane of O₂, and leaves it partly filled, with O)", "on_the_relaxed_bare_face": "each element's outermost atom lies at a depth of 0.0 Å for O and 1.0 Å for Hf", "hse06_gap_eV": 5.67, "r2scan_rvv10_gap_without_spin_orbit_coupling_eV": 4.57, "spin_orbit_coupling_included": true, "bare_ionisation_energy_eV": 7.58, "bare_electron_affinity_eV": 1.91}, "film": {"formula": "MoSi2", "space_group": "I4/mmm", "lattice_lengths_A": [3.198, 3.198, 7.817], "face": "(001)", "cells_in_the_ending": 1, "outer_planes_before_relaxing": "Si, Mo at 1.3 Å, Si at 2.6 Å", "on_the_relaxed_bare_face": "each element's outermost atom lies at a depth of 0.0 Å for Si and 1.2 Å for Mo", "note": "The lattice lengths are the unstrained crystal's, and the bare levels the strained film's.", "bare_work_function_eV": 4.61}, "fit": "10 cells of MoSi₂(001) on 3 of HfO₂(10-1), with [100] along [101], in 103.9 Å² and 270 atoms; the film is strained by +4.8% and −3.0% in the plane and +0.3% along its normal", "values": {"electron_barrier_eV": 1.71, "hole_barrier_eV": 3.96, "work_of_separation_J_per_m2": 1.52, "shortest_distance_across_A": 1.65, "interface_dipole_eV": 0.98}, "standard_errors": {}, "definitions": {"electron_barrier_eV": "The substrate's conduction edge less the Fermi level.", "hole_barrier_eV": "The Fermi level less the substrate's valence edge.", "work_of_separation_J_per_m2": "The energy to part the interface into two relaxed slabs, with the film still strained.", "shortest_distance_across_A": "The shortest distance between an atom of the substrate and one of the film.", "interface_dipole_eV": "How far joining raises the film's levels against the substrate's, from where a common vacuum level puts them."}, "search": ["the learned potential PET-MAD, with D3's dispersion, relaxed 32 placings, and has a work of separation of 1.53 J/m² for this one", "HfO₂ ends, before relaxing and in one cell of its face, in O, HfO at 0.7 Å, HfO at 1.1 Å, O₂ at 1.9 Å (the cut goes through a plane of O₂, and leaves it partly filled, with O)", "MoSi₂ ends, before relaxing and in one cell of its face, in Si, Mo at 1.3 Å, Si at 2.6 Å"], "other_endings": [], "bonding": "shortest distance across 1.65 Å (Si–O, the film's atom first); contacts within 1.17 times their covalent radii and 0.7 Å of both atoms' shortest: Si–O 5.8 per nm² at 1.65–1.79 Å, Si–Hf 5.8 per nm² at 2.69–3.32 Å, Mo–Hf 2.9 per nm² at 3.03–3.73 Å", "structure": {"cell_A": [[0.0, 6.701, 0.0], [-15.511, 0.0, 0.0], [0.0, 0.0, 44.8]], "symbols": "O Hf O O Hf O O Hf O O Hf O O Hf O O Hf O O Hf O O Hf O O Hf O O Hf O O Hf O O Hf O O Hf O O Hf O O Hf O O Hf O O Hf O O Hf O O Hf O O Hf O O Hf O O Hf O O Hf O O Hf O O Hf O O Hf O O Hf O O Hf O O Hf O O Hf O O Hf O O Hf O O Hf O O Hf O O Hf O O Hf O O Hf O O Hf O O Hf O O Hf O O Hf O O Hf O O Hf O O Hf O O Hf O O Hf O O Hf O O Hf O O Hf O O Hf O O Hf O O Hf O O Hf O O Hf O O Hf O O Hf O O Hf O O Hf O O Hf O O Hf O Si Mo Si Si Mo Si Si Mo Si Si Mo Si Si Mo Si Si Mo Si Si Mo Si Si Mo Si Si Mo Si Si Mo Si Si Mo Si Si Mo Si Si Mo Si Si Mo Si Si Mo Si Si Mo Si Si Mo Si Si Mo Si Si Mo Si Si Mo Si Si Mo Si Si Mo Si Si Mo Si Si Mo Si Si Mo Si Si Mo Si Si Mo Si Si Mo Si Si Mo Si Si Mo Si", "substrate_atoms": 180, "positions_from_the_learned_potential_A": [[-5.58, 5.87, 6.76], [-5.34, 0.94, 7.7], [-6.39, 2.89, 7.67], [-9.11, 2.55, 7.89], [-10.25, 4.4, 8.08], [-9.37, 6.37, 8.72], [-6.84, 0.72, 8.93], [-7.6, 2.69, 9.37], [-6.49, 4.68, 9.58], [-9.01, 4.21, 9.91], [-7.96, 6.15, 10.12], [-8.63, 1.39, 10.65], [-6.05, 2.51, 10.85], [-5.39, 4.4, 11.49], [-6.41, 6.39, 11.64], [-9.09, 5.92, 11.91], [-10.13, 1.22, 12.02], [-9.49, 3.14, 12.68], [-6.91, 4.24, 12.84], [-7.54, 6.17, 13.48], [-6.5, 1.45, 13.62], [-9.01, 0.97, 13.88], [-7.97, 2.94, 14.02], [-8.6, 4.88, 14.66], [-6.02, 5.98, 14.82], [-5.38, 1.21, 15.45], [-6.42, 3.19, 15.59], [-9.09, 2.71, 15.86], [-10.13, 4.68, 16.0], [-9.49, 6.62, 16.63], [-6.91, 1.02, 16.79], [-7.54, 2.96, 17.43], [-6.5, 4.93, 17.57], [-9.01, 4.45, 17.83], [-7.97, 6.43, 17.97], [-8.6, 1.66, 18.6], [-6.02, 2.76, 18.77], [-5.38, 4.7, 19.4], [-6.42, 6.67, 19.54], [-9.09, 6.19, 19.8], [-10.13, 1.47, 19.94], [-9.49, 3.4, 20.58], [-6.91, 4.5, 20.74], [-7.55, 6.43, 21.35], [-6.5, 1.68, 21.51], [-9.03, 1.22, 21.77], [-7.96, 3.2, 21.85], [-8.62, 5.13, 22.53], [-6.01, 6.23, 22.69], [-5.36, 1.45, 23.31], [-6.39, 3.4, 23.39], [-9.05, 2.93, 23.71], [-10.16, 4.95, 23.87], [-9.49, 0.21, 24.48], [-6.75, 1.27, 24.73], [-7.59, 3.3, 25.12], [-6.55, 5.11, 25.26], [-9.01, 4.69, 25.53], [-7.94, 6.56, 25.69], [-8.34, 1.88, 26.4], [-0.41, 5.87, 6.76], [-0.17, 0.94, 7.7], [-1.22, 2.89, 7.67], [-3.94, 2.55, 7.89], [-5.08, 4.4, 8.08], [-4.2, 6.37, 8.72], [-1.67, 0.72, 8.93], [-2.43, 2.69, 9.37], [-1.32, 4.68, 9.58], [-3.84, 4.21, 9.91], [-2.79, 6.15, 10.12], [-3.46, 1.39, 10.65], [-0.88, 2.51, 10.85], [-0.22, 4.4, 11.49], [-1.24, 6.39, 11.64], [-3.92, 5.92, 11.91], [-4.96, 1.22, 12.02], [-4.32, 3.14, 12.68], [-1.74, 4.24, 12.84], [-2.37, 6.17, 13.48], [-1.33, 1.45, 13.62], [-3.84, 0.97, 13.88], [-2.8, 2.94, 14.02], [-3.43, 4.88, 14.66], [-0.85, 5.98, 14.82], [-0.21, 1.21, 15.45], [-1.25, 3.19, 15.59], [-3.92, 2.71, 15.86], [-4.96, 4.68, 16.0], [-4.32, 6.62, 16.63], [-1.74, 1.02, 16.79], [-2.37, 2.96, 17.43], [-1.33, 4.93, 17.57], [-3.84, 4.45, 17.83], [-2.8, 6.43, 17.97], [-3.43, 1.66, 18.6], [-0.85, 2.76, 18.77], [-0.21, 4.7, 19.4], [-1.25, 6.67, 19.54], [-3.92, 6.19, 19.8], [-4.96, 1.47, 19.94], [-4.32, 3.4, 20.58], [-1.74, 4.5, 20.74], [-2.37, 6.44, 21.39], [-1.3, 1.73, 21.64], [-3.81, 1.25, 21.79], [-2.81, 3.23, 21.92], [-3.43, 5.13, 22.52], [-0.92, 6.23, 22.91], [-0.23, 1.48, 23.47], [-1.26, 3.48, 23.76], [-3.89, 3.01, 23.82], [-4.99, 4.94, 23.89], [-4.24, 0.09, 24.42], [-1.78, 1.28, 24.86], [-2.57, 3.18, 25.5], [-1.55, 5.05, 26.03], [-4.08, 4.74, 25.96], [-2.98, 0.06, 25.95], [-4.13, 1.9, 26.2], [-10.75, 5.87, 6.76], [-10.51, 0.94, 7.7], [-11.56, 2.89, 7.67], [-14.28, 2.55, 7.89], [-15.42, 4.4, 8.08], [-14.54, 6.37, 8.72], [-12.01, 0.72, 8.93], [-12.77, 2.69, 9.37], [-11.66, 4.68, 9.58], [-14.18, 4.21, 9.91], [-13.13, 6.15, 10.12], [-13.8, 1.39, 10.65], [-11.22, 2.51, 10.85], [-10.56, 4.4, 11.49], [-11.58, 6.39, 11.64], [-14.26, 5.92, 11.91], [-15.3, 1.22, 12.02], [-14.66, 3.14, 12.68], [-12.08, 4.24, 12.84], [-12.71, 6.17, 13.48], [-11.67, 1.45, 13.62], [-14.18, 0.97, 13.88], [-13.14, 2.94, 14.02], [-13.77, 4.88, 14.66], [-11.19, 5.98, 14.82], [-10.56, 1.21, 15.45], [-11.59, 3.19, 15.59], [-14.26, 2.71, 15.86], [-15.3, 4.68, 16.0], [-14.66, 6.62, 16.63], [-12.08, 1.02, 16.79], [-12.71, 2.96, 17.43], [-11.67, 4.93, 17.57], [-14.18, 4.45, 17.83], [-13.14, 6.43, 17.97], [-13.77, 1.66, 18.6], [-11.19, 2.76, 18.77], [-10.56, 4.7, 19.4], [-11.59, 6.67, 19.54], [-14.26, 6.19, 19.8], [-15.3, 1.47, 19.94], [-14.66, 3.4, 20.58], [-12.08, 4.5, 20.74], [-12.74, 6.45, 21.35], [-11.71, 1.72, 21.5], [-14.21, 1.24, 21.86], [-13.16, 3.22, 21.92], [-13.85, 5.14, 22.57], [-11.27, 6.28, 22.76], [-10.55, 1.48, 23.3], [-11.58, 3.42, 23.5], [-14.21, 3.01, 23.87], [-15.26, 4.96, 23.99], [-14.64, 0.12, 24.61], [-11.99, 1.33, 24.78], [-12.65, 3.24, 25.38], [-11.72, 5.14, 25.41], [-14.17, 4.74, 26.01], [-13.02, 6.69, 25.87], [-13.95, 1.92, 26.3], [-7.87, 5.13, 38.04], [-9.43, 3.45, 36.8], [-7.88, 5.13, 35.55], [-6.33, 0.11, 34.25], [-7.88, 5.13, 32.98], [-9.44, 3.45, 31.69], [-7.85, 5.15, 30.43], [-9.45, 3.48, 29.2], [-7.87, 5.12, 28.0], [-4.77, 5.13, 38.04], [-6.33, 3.45, 36.8], [-4.78, 5.13, 35.55], [-3.22, 0.11, 34.25], [-4.78, 5.13, 32.98], [-6.3, 3.46, 31.67], [-4.75, 5.15, 30.34], [-6.29, 3.46, 29.07], [-4.61, 4.95, 27.69], [-1.67, 5.13, 38.04], [-3.23, 3.45, 36.8], [-1.67, 5.13, 35.55], [-0.12, 0.11, 34.25], [-1.67, 5.13, 32.98], [-3.22, 3.46, 31.68], [-1.68, 5.15, 30.4], [-3.16, 3.46, 29.16], [-1.52, 5.07, 27.83], [-14.08, 5.13, 38.04], [-0.12, 3.45, 36.8], [-14.08, 5.13, 35.55], [-12.53, 0.11, 34.25], [-14.08, 5.13, 32.98], [-0.13, 3.46, 31.71], [-14.09, 5.15, 30.4], [-0.13, 3.45, 29.2], [-14.23, 4.95, 27.8], [-10.98, 5.13, 38.04], [-12.53, 3.45, 36.8], [-10.98, 5.13, 35.55], [-9.43, 0.11, 34.25], [-10.98, 5.13, 32.98], [-12.54, 3.46, 31.69], [-11.01, 5.15, 30.43], [-12.55, 3.47, 29.14], [-10.99, 5.12, 27.97], [-7.87, 1.78, 38.04], [-9.43, 0.1, 36.8], [-7.88, 1.78, 35.55], [-6.33, 3.46, 34.25], [-7.88, 1.78, 32.98], [-9.44, 0.12, 31.68], [-7.85, 1.77, 30.43], [-9.46, 0.12, 29.13], [-7.94, 1.84, 28.0], [-4.77, 1.78, 38.04], [-6.33, 0.1, 36.8], [-4.78, 1.78, 35.55], [-3.22, 3.46, 34.25], [-4.78, 1.78, 32.98], [-6.31, 0.11, 31.67], [-4.74, 1.77, 30.37], [-6.31, 0.14, 29.07], [-4.65, 1.85, 27.81], [-1.67, 1.78, 38.04], [-3.23, 0.1, 36.8], [-1.67, 1.78, 35.55], [-0.12, 3.46, 34.25], [-1.67, 1.78, 32.98], [-3.23, 0.1, 31.68], [-1.68, 1.74, 30.39], [-3.19, 0.06, 29.02], [-1.6, 1.84, 27.84], [-14.08, 1.78, 38.04], [-0.12, 0.1, 36.8], [-14.08, 1.78, 35.55], [-12.53, 3.46, 34.25], [-14.08, 1.78, 32.98], [-0.13, 0.1, 31.69], [-14.09, 1.76, 30.43], [-0.12, 0.1, 29.12], [-14.14, 1.85, 27.95], [-10.98, 1.78, 38.04], [-12.53, 0.1, 36.8], [-10.98, 1.78, 35.55], [-9.43, 3.46, 34.25], [-10.98, 1.78, 32.98], [-12.54, 0.11, 31.69], [-11.02, 1.76, 30.36], [-12.58, 0.08, 29.04], [-11.05, 1.84, 27.79]], "relaxed_positions_A": [[-5.58, 5.87, 6.76], [-5.34, 0.94, 7.7], [-6.39, 2.89, 7.67], [-9.11, 2.55, 7.89], [-10.25, 4.4, 8.08], [-9.37, 6.37, 8.72], [-6.84, 0.72, 8.93], [-7.6, 2.69, 9.37], [-6.49, 4.68, 9.58], [-9.01, 4.21, 9.91], [-7.96, 6.15, 10.12], [-8.63, 1.39, 10.65], [-6.05, 2.51, 10.85], [-5.39, 4.4, 11.49], [-6.41, 6.39, 11.64], [-9.09, 5.92, 11.91], [-10.13, 1.22, 12.02], [-9.49, 3.14, 12.68], [-6.91, 4.24, 12.84], [-7.54, 6.17, 13.48], [-6.5, 1.45, 13.62], [-9.01, 0.97, 13.88], [-7.97, 2.94, 14.02], [-8.6, 4.88, 14.66], [-6.02, 5.98, 14.82], [-5.38, 1.21, 15.45], [-6.42, 3.19, 15.59], [-9.09, 2.71, 15.86], [-10.13, 4.68, 16.0], [-9.49, 6.62, 16.63], [-6.91, 1.02, 16.79], [-7.54, 2.96, 17.43], [-6.5, 4.93, 17.57], [-9.01, 4.45, 17.83], [-7.97, 6.43, 17.97], [-8.6, 1.66, 18.6], [-6.02, 2.76, 18.77], [-5.38, 4.7, 19.4], [-6.42, 6.67, 19.54], [-9.09, 6.19, 19.8], [-10.13, 1.47, 19.94], [-9.49, 3.4, 20.58], [-6.91, 4.5, 20.74], [-7.54, 6.43, 21.37], [-6.5, 1.7, 21.49], [-9.01, 1.23, 21.75], [-7.95, 3.2, 21.87], [-8.59, 5.14, 22.55], [-5.97, 6.23, 22.63], [-5.35, 1.46, 23.31], [-6.4, 3.4, 23.39], [-9.05, 2.93, 23.71], [-10.17, 4.94, 23.86], [-9.54, 0.21, 24.48], [-6.83, 1.26, 24.63], [-7.58, 3.29, 25.15], [-6.56, 5.14, 25.2], [-9.01, 4.68, 25.51], [-7.96, 6.55, 25.64], [-8.3, 1.84, 26.42], [-0.41, 5.87, 6.76], [-0.17, 0.94, 7.7], [-1.22, 2.89, 7.67], [-3.94, 2.55, 7.89], [-5.08, 4.4, 8.08], [-4.2, 6.37, 8.72], [-1.67, 0.72, 8.93], [-2.43, 2.69, 9.37], [-1.32, 4.68, 9.58], [-3.84, 4.21, 9.91], [-2.79, 6.15, 10.12], [-3.46, 1.39, 10.65], [-0.88, 2.51, 10.85], [-0.22, 4.4, 11.49], [-1.24, 6.39, 11.64], [-3.92, 5.92, 11.91], [-4.96, 1.22, 12.02], [-4.32, 3.14, 12.68], [-1.74, 4.24, 12.84], [-2.37, 6.17, 13.48], [-1.33, 1.45, 13.62], [-3.84, 0.97, 13.88], [-2.8, 2.94, 14.02], [-3.43, 4.88, 14.66], [-0.85, 5.98, 14.82], [-0.21, 1.21, 15.45], [-1.25, 3.19, 15.59], [-3.92, 2.71, 15.86], [-4.96, 4.68, 16.0], [-4.32, 6.62, 16.63], [-1.74, 1.02, 16.79], [-2.37, 2.96, 17.43], [-1.33, 4.93, 17.57], [-3.84, 4.45, 17.83], [-2.8, 6.43, 17.97], [-3.43, 1.66, 18.6], [-0.85, 2.76, 18.77], [-0.21, 4.7, 19.4], [-1.25, 6.67, 19.54], [-3.92, 6.19, 19.8], [-4.96, 1.47, 19.94], [-4.32, 3.4, 20.58], [-1.74, 4.5, 20.74], [-2.36, 6.44, 21.41], [-1.29, 1.73, 21.61], [-3.8, 1.25, 21.76], [-2.79, 3.23, 21.95], [-3.42, 5.14, 22.52], [-0.89, 6.23, 22.85], [-0.23, 1.5, 23.47], [-1.28, 3.52, 23.73], [-3.9, 3.01, 23.78], [-4.99, 4.94, 23.87], [-4.26, 0.11, 24.4], [-1.81, 1.29, 24.75], [-2.57, 3.18, 25.53], [-1.52, 5.09, 26.01], [-4.06, 4.76, 25.9], [-2.96, 0.09, 25.91], [-4.17, 1.93, 26.15], [-10.75, 5.87, 6.76], [-10.51, 0.94, 7.7], [-11.56, 2.89, 7.67], [-14.28, 2.55, 7.89], [-15.42, 4.4, 8.08], [-14.54, 6.37, 8.72], [-12.01, 0.72, 8.93], [-12.77, 2.69, 9.37], [-11.66, 4.68, 9.58], [-14.18, 4.21, 9.91], [-13.13, 6.15, 10.12], [-13.8, 1.39, 10.65], [-11.22, 2.51, 10.85], [-10.56, 4.4, 11.49], [-11.58, 6.39, 11.64], [-14.26, 5.92, 11.91], [-15.3, 1.22, 12.02], [-14.66, 3.14, 12.68], [-12.08, 4.24, 12.84], [-12.71, 6.17, 13.48], [-11.67, 1.45, 13.62], [-14.18, 0.97, 13.88], [-13.14, 2.94, 14.02], [-13.77, 4.88, 14.66], [-11.19, 5.98, 14.82], [-10.56, 1.21, 15.45], [-11.59, 3.19, 15.59], [-14.26, 2.71, 15.86], [-15.3, 4.68, 16.0], [-14.66, 6.62, 16.63], [-12.08, 1.02, 16.79], [-12.71, 2.96, 17.43], [-11.67, 4.93, 17.57], [-14.18, 4.45, 17.83], [-13.14, 6.43, 17.97], [-13.77, 1.66, 18.6], [-11.19, 2.76, 18.77], [-10.56, 4.7, 19.4], [-11.59, 6.67, 19.54], [-14.26, 6.19, 19.8], [-15.3, 1.47, 19.94], [-14.66, 3.4, 20.58], [-12.08, 4.5, 20.74], [-12.74, 6.45, 21.37], [-11.7, 1.73, 21.48], [-14.2, 1.24, 21.84], [-13.16, 3.22, 21.95], [-13.82, 5.15, 22.59], [-11.21, 6.26, 22.67], [-10.56, 1.48, 23.29], [-11.58, 3.43, 23.49], [-14.24, 3.03, 23.85], [-15.28, 4.96, 24.0], [-14.67, 0.13, 24.6], [-12.1, 1.31, 24.62], [-12.64, 3.24, 25.42], [-11.73, 5.17, 25.36], [-14.15, 4.76, 26.01], [-13.02, 6.71, 25.83], [-14.0, 1.93, 26.27], [-7.87, 5.16, 38.07], [-9.43, 3.49, 36.83], [-7.88, 5.17, 35.58], [-6.33, 0.14, 34.28], [-7.88, 5.17, 33.01], [-9.43, 3.49, 31.7], [-7.85, 5.21, 30.4], [-9.43, 3.5, 29.18], [-7.82, 5.23, 27.99], [-4.77, 5.16, 38.07], [-6.33, 3.49, 36.83], [-4.78, 5.17, 35.58], [-3.22, 0.14, 34.28], [-4.78, 5.17, 33.01], [-6.32, 3.5, 31.69], [-4.75, 5.15, 30.34], [-6.27, 3.52, 29.0], [-4.54, 4.86, 27.62], [-1.67, 5.16, 38.07], [-3.23, 3.49, 36.83], [-1.67, 5.17, 35.58], [-0.12, 0.14, 34.28], [-1.67, 5.17, 33.01], [-3.22, 3.49, 31.71], [-1.68, 5.17, 30.4], [-3.16, 3.46, 29.16], [-1.57, 5.05, 27.81], [-14.08, 5.16, 38.07], [-0.12, 3.49, 36.83], [-14.08, 5.17, 35.58], [-12.53, 0.14, 34.28], [-14.08, 5.17, 33.01], [-0.13, 3.49, 31.72], [-14.09, 5.16, 30.4], [-0.12, 3.48, 29.19], [-14.17, 4.92, 27.79], [-10.98, 5.16, 38.07], [-12.53, 3.49, 36.83], [-10.98, 5.17, 35.58], [-9.43, 0.14, 34.28], [-10.98, 5.17, 33.01], [-12.53, 3.49, 31.71], [-11.02, 5.17, 30.41], [-12.55, 3.5, 29.14], [-11.0, 5.14, 27.94], [-7.87, 1.81, 38.07], [-9.43, 0.14, 36.83], [-7.88, 1.82, 35.58], [-6.33, 3.49, 34.28], [-7.88, 1.82, 33.01], [-9.44, 0.15, 31.7], [-7.87, 1.8, 30.45], [-9.48, 0.15, 29.15], [-7.92, 1.85, 28.03], [-4.77, 1.81, 38.07], [-6.33, 0.14, 36.83], [-4.78, 1.82, 35.58], [-3.22, 3.49, 34.28], [-4.78, 1.82, 33.01], [-6.31, 0.15, 31.69], [-4.74, 1.83, 30.39], [-6.29, 0.23, 29.13], [-4.63, 1.91, 27.78], [-1.67, 1.81, 38.07], [-3.23, 0.14, 36.83], [-1.67, 1.82, 35.58], [-0.12, 3.49, 34.28], [-1.67, 1.82, 33.01], [-3.23, 0.14, 31.71], [-1.67, 1.77, 30.37], [-3.24, 0.04, 28.93], [-1.63, 1.86, 27.8], [-14.08, 1.81, 38.07], [-0.12, 0.14, 36.83], [-14.08, 1.82, 35.58], [-12.53, 3.49, 34.28], [-14.08, 1.82, 33.01], [-0.13, 0.13, 31.7], [-14.08, 1.81, 30.43], [-0.13, 0.13, 29.16], [-14.14, 1.92, 27.92], [-10.98, 1.81, 38.07], [-12.53, 0.14, 36.83], [-10.98, 1.82, 35.58], [-9.43, 3.49, 34.28], [-10.98, 1.82, 33.01], [-12.53, 0.15, 31.71], [-11.0, 1.82, 30.34], [-12.63, 0.09, 28.94], [-11.13, 1.91, 27.69]], "largest_force_eV_per_A": 0.03}, "notes_on_the_results": {"warnings": ["HfO₂'s bare levels, and so the dipole, are those of its partly filled plane, and may be far from a real surface's. So may the line-up, where the crystals hardly bond."]}, "run_times": ["structure search with the learned potential PET-MAD and D3 (270 atoms): 613 s on 16 vCPUs (AMD EPYC).", "r²SCAN+rVV10 potentials and edges of a bulk crystal in our DFT code (12 atoms): 13 s on 16 vCPUs (AMD EPYC).", "HSE06 band edges of a bulk crystal in our DFT code (12 atoms): 9 s on 16 vCPUs (AMD EPYC).", "r²SCAN+rVV10 relaxation of a slab in our DFT code, 4 runs (90 to 270 atoms): 108 to 4,009 s each on 16 vCPUs (AMD EPYC).", "r²SCAN+rVV10 single point of a slab in our DFT code (270 atoms): 487 s on 60 vCPUs (Intel Xeon).", "r²SCAN+rVV10 single point of a slab in our DFT code, 2 runs (90 to 180 atoms): 86 to 365 s each on 16 vCPUs (AMD EPYC, Intel Xeon)."]}